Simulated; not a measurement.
{"formula": "Li2AgP2O7", "space_group": "C2/c", "property": "effective masses", "method": {"name": "r²SCAN without spin–orbit coupling or phonons, as the bare bands' conductivity masses, averaged over each edge's carriers at 300 K", "program": "The DFT code and BoltzTraP2 26.3.1"}, "notes": ["A carrier's mass is the harmonic mean over directions.", "The distance to the next band is the least at one k-point, among the states within 0.1 eV of the edge.", "The moments are held in their order, which a real crystal may have lost at 300 K. Another order, even of nearly the same energy, can halve or double a heavy mass.", "Coordinates of k are in the reciprocal axes of the conventional cell.", "The remaining notes are on the crystal's structure and ground state.", "r²SCAN can choose the wrong magnetic order, or give one to a crystal that really has none."], "caution": "Some of these results are doubtful; see the notes after them.", "structure": {"cell": {"a": 15.496, "b": 5.063, "c": 8.835, "beta": 115.65}, "sites": [["Li", "8f", 0.1913, 0.1433, 0.0515], ["Ag", "4a", 0, 0, 0], ["P", "8f", 0.1046, 0.3711, 0.3148], ["O", "4e", 0, 0.5087, 0.25], ["O", "8f", 0.1089, 0.1555, 0.4392], ["O", "8f", 0.1105, 0.2527, 0.1596], ["O", "8f", 0.1767, 0.4132, 0.8891]], "relaxed_in": "r²SCAN", "starting_structure": "a guess, made by putting other elements into another crystal's structure, and relaxing or resizing it with learned potentials"}, "values": {"electron_mass_mₑ": 21, "electron_masses_by_direction_mₑ": {"at 2° from c": 13, "along b": 25, "at 2° from the normal to the bc plane": 38}, "electron_density_of_states_mass_mₑ": 10, "effective_density_of_conduction_states_at_300_K_per_cm3": 8.2e+20, "conduction_bottom_at": "zone-boundary point k = (1, 0, −0.5)", "distance_to_the_next_conduction_band_of_its_spin_eV": 3.46, "hole_mass_mₑ": 21, "hole_masses_by_direction_mₑ": {"along b": 19, "at 20° from a": 19, "at 20° from the normal to the ab plane": 25}, "hole_density_of_states_mass_mₑ": 12, "effective_density_of_valence_states_at_300_K_per_cm3": 1.1e+21, "valence_top_at": "zone-boundary point k = (0.5, 0.5, −0.5)", "distance_to_the_next_valence_band_of_its_spin_eV": 0.68}, "ground_state": {"method": "r²SCAN", "program": "dft", "energy_above_hull_meV_per_atom": 0, "magnetic_order": "antiferromagnetic"}, "notes_on_the_results": {"notes": ["The gap of these bands, 0.97 eV, is well under HSE06's, 2.39, so their edges may be other states than the real ones, or have other shapes.", "The remaining notes are on the crystal's structure and ground state.", "Without a U, the gap in r²SCAN of a compound with moments on an open d shell can be several times too narrow."], "on_the_method": {"known_error": "We have no test on magnets or on bands as narrow as its electrons' and holes', whose masses depend strongly on the functional, and whose real carriers often hop as small polarons."}}, "run_times": {"this_property": ["r²SCAN single point with band energies, 4 runs (24 atoms, 135 k-points, spin-polarised): from 45 s (bands at 101 k-points) to 1.9 min (bands at 320 k-points) on 16 vCPUs, summing to 5.1 min.", "BoltzTraP2, band interpolation and Boltzmann transport (24 atoms, 4 bands, 294 irreducible k-points): 5 s on 4 vCPUs (AMD EPYC).", "Together these used 82 vCPU-minutes."]}}